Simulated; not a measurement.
{"series": "Competing phases: perovskite PrMO₃, stress-free", "what_changes": "M", "about": "These values are gathered from the members' own records, and the series may have further members that aren't given here. A pair of members is compared in the methods that have both. The methods disagree on it if two put it in opposite orders, each by more than any stated margin, and it's otherwise too close to tell if one is within that margin. Signs are counted likewise. A percentage is null where the mean size is within the margin. Agreement between methods doesn't show that they're right.", "quantities": [{"quantity": "the ilmenite-type phase's energy over the perovskite one's, in meV per formula unit", "methods_and_checks": ["DFT in VASP at 0 K, in small ordered cells, from structures that the learned potential PET-MAD proposed. Each functional has its own relaxations, but for HSE06, which is on the r²SCAN+rVV10 structures. For such cells it has no check against measurements."], "members": [{"member": "Al", "r²SCAN+rVV10": 1621.5, "PBEsol": 1437.8, "LDA": 1573.2}, {"member": "Sc", "r²SCAN+rVV10": 728.7, "PBEsol": 636.0, "LDA": 712.4}], "agreement": {"margin": 1.5, "all methods": {"on_each_member's_sign": {"agree": 2, "disagree": 0}, "on_each_pair's_order": {"agree": 1, "disagree": 0}}, "PBEsol against r²SCAN+rVV10": {"on_each_member's_sign": {"agree": 2, "disagree": 0}, "on_each_pair's_order": {"agree": 1, "disagree": 0}, "mean_difference": -138.0, "mean_absolute_difference_as_percent_of_the_mean_size": 11.8, "mean_absolute_difference_in_changes_between_members_as_percent_of_their_mean_size": 10.2}, "LDA against r²SCAN+rVV10": {"on_each_member's_sign": {"agree": 2, "disagree": 0}, "on_each_pair's_order": {"agree": 1, "disagree": 0}, "mean_difference": -32.3, "mean_absolute_difference_as_percent_of_the_mean_size": 2.7, "mean_absolute_difference_in_changes_between_members_as_percent_of_their_mean_size": 3.6}}}, {"quantity": "the 4H hexagonal phase's energy over the perovskite one's, in meV per formula unit", "methods_and_checks": ["DFT in VASP at 0 K, in small ordered cells, from structures that the learned potential PET-MAD proposed. Each functional has its own relaxations, but for HSE06, which is on the r²SCAN+rVV10 structures. For such cells it has no check against measurements."], "members": [{"member": "Al", "r²SCAN+rVV10": 452.9, "PBEsol": 452.9, "LDA": 489.0, "HSE06": 445.9}, {"member": "Sc", "r²SCAN+rVV10": 679.3, "PBEsol": 600.4, "LDA": 669.8, "HSE06": 575.8}], "agreement": {"margin": 1.5, "all methods": {"on_each_member's_sign": {"agree": 2, "disagree": 0}, "on_each_pair's_order": {"agree": 1, "disagree": 0}}, "PBEsol against r²SCAN+rVV10": {"on_each_member's_sign": {"agree": 2, "disagree": 0}, "on_each_pair's_order": {"agree": 1, "disagree": 0}, "mean_difference": -39.4, "mean_absolute_difference_as_percent_of_the_mean_size": 7.0, "mean_absolute_difference_in_changes_between_members_as_percent_of_their_mean_size": 34.8}, "LDA against r²SCAN+rVV10": {"on_each_member's_sign": {"agree": 2, "disagree": 0}, "on_each_pair's_order": {"agree": 1, "disagree": 0}, "mean_difference": 13.3, "mean_absolute_difference_as_percent_of_the_mean_size": 4.0, "mean_absolute_difference_in_changes_between_members_as_percent_of_their_mean_size": 20.1}, "HSE06 against r²SCAN+rVV10": {"on_each_member's_sign": {"agree": 2, "disagree": 0}, "on_each_pair's_order": {"agree": 1, "disagree": 0}, "mean_difference": -55.2, "mean_absolute_difference_as_percent_of_the_mean_size": 9.8, "mean_absolute_difference_in_changes_between_members_as_percent_of_their_mean_size": 42.6}}}]}